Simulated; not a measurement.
{"material": "amorphous Si₅₉Ta₄₁ oxide", "family": "silicate, aluminate and oxynitride glasses", "design": {"Al": 0, "Mg": 0, "Sr": 0, "La": 0, "Y": 0, "Sc": 0, "Ta": 41, "Ti": 0, "nitrogen": 0}, "nominal_atomic_percent": {"Si": 18.41, "Ta": 12.79, "O": 68.8}, "method": "One small cell of this glass, which a learned potential quenched from the melt. r²SCAN in the DFT code relaxed the atoms without spin, in a cell whose volume the potential had set, and HSE06 was run on the result. A gap lies between a cell's highest filled and lowest empty levels at Γ, so tail and defect states count. The formation energy is from the elements' crystals and O₂ and N₂ molecules, with no correction. The quench is many orders of magnitude faster than any real melt's, and the glass has no hydrogen or pores, so a deposited film may be denser or lighter. This composition may crystallise or unmix when it is really melted.", "check_against_measurements": "None of these values has been checked against measurements.", "atoms_in_the_cell": {"O": 55, "Si": 15, "Ta": 10}, "shows_crystalline_order": false, "formation_energy_ev_per_atom": -2.938, "r2scan_gap_ev": 4.001, "hse06_gap_ev": 5.127, "relaxation": {"converged": true, "steps": 8, "energy_change_ev": -0.195, "largest_force_left_ev_per_angstrom": 0.055}, "structure_from_the_learned_potential": {"cubic_cell_side_angstrom": 10.836, "positions_angstrom": {"O": [[3.113, 6.958, 6.369], [10.493, 7.539, 3.363], [1.868, 5.702, 8.593], [5.703, 1.453, 2.804], [2.016, 3.301, 9.917], [7.075, 3.416, 3.794], [10.063, 0.595, 8.975], [2.903, 4.128, 6.092], [8.521, 10.105, 6.343], [1.224, 7.146, 0.012], [7.166, 4.958, 0.212], [3.101, 3.462, 3.564], [0.492, 9.1, 5.351], [3.143, 9.581, 5.685], [5.99, 10.82, 0.56], [6.304, 9.775, 2.995], [7.046, 6.817, 4.715], [8.812, 2.272, 0.029], [5.514, 9.576, 9.006], [1.7, 0.044, 3.555], [10.632, 0.782, 5.454], [2.242, 7.696, 4.027], [2.186, 4.734, 1.474], [0.956, 9.664, 9.975], [1.895, 0.846, 0.979], [0.596, 6.419, 5.565], [2.53, 1.633, 5.524], [6.231, 7.484, 7.227], [9.231, 9.879, 3.409], [9.073, 4.108, 2.151], [8.762, 2.194, 7.042], [7.146, 1.047, 4.99], [1.831, 9.149, 1.528], [9.348, 4.031, 4.887], [6.917, 1.006, 9.148], [10.628, 4.862, 10.715], [8.792, 7.508, 6.521], [4.962, 2.576, 5.148], [9.155, 1.827, 3.482], [7.934, 8.795, 8.642], [4.841, 4.92, 2.003], [8.789, 3.776, 8.921], [6.087, 7.168, 9.859], [4.269, 0.978, 9.685], [10.13, 8.758, 1.065], [4.781, 7.943, 4.414], [8.062, 7.773, 2.404], [5.507, 7.339, 1.681], [10.38, 9.012, 7.951], [0.116, 4.44, 7.106], [3.806, 5.611, 10.437], [3.884, 2.745, 1.127], [7.684, 5.229, 6.791], [3.927, 10.502, 2.122], [1.402, 10.824, 7.55]], "Si": [[6.403, 8.232, 8.69], [2.315, 10.548, 2.13], [9.482, 8.504, 2.542], [3.509, 4.036, 2.114], [5.486, 0.022, 2.112], [0.702, 7.709, 4.579], [7.368, 6.748, 6.288], [3.373, 2.923, 5.076], [6.202, 2.11, 4.211], [8.913, 8.896, 7.33], [3.369, 8.053, 5.174], [8.685, 3.372, 3.549], [0.787, 8.658, 0.406], [0.34, 10.25, 8.602], [5.685, 0.134, 9.807]], "Ta": [[9.186, 4.03, 6.788], [8.923, 4.147, 0.246], [8.622, 1.802, 8.976], [1.737, 5.36, 10.514], [2.92, 1.904, 10.658], [1.59, 10.776, 5.552], [6.317, 7.903, 3.265], [5.467, 5.937, 0.388], [8.963, 0.354, 4.743], [1.824, 5.533, 6.741]]}}, "structure_relaxed_by_dft": {"cubic_cell_side_angstrom": 10.836, "positions_angstrom": {"O": [[3.107, 6.926, 6.349], [10.439, 7.526, 3.429], [1.886, 5.698, 8.613], [5.679, 1.454, 2.84], [2.03, 3.273, 9.968], [7.109, 3.42, 3.746], [10.043, 0.551, 8.99], [2.892, 4.138, 6.076], [8.596, 10.14, 6.327], [1.278, 7.128, 0.068], [7.165, 4.893, 0.124], [3.149, 3.471, 3.571], [0.466, 9.168, 5.349], [3.098, 9.562, 5.711], [6.028, 0.034, 0.553], [6.216, 9.753, 2.974], [6.977, 6.829, 4.727], [8.827, 2.267, 0.013], [5.487, 9.583, 9.035], [1.76, 0.041, 3.591], [10.68, 0.863, 5.439], [2.179, 7.69, 4.06], [2.253, 4.743, 1.454], [0.939, 9.637, 10.005], [1.771, 0.858, 0.992], [0.57, 6.481, 5.67], [2.63, 1.622, 5.539], [6.217, 7.481, 7.259], [9.243, 9.888, 3.38], [9.066, 4.105, 2.092], [8.762, 2.198, 7.052], [7.209, 1.063, 4.954], [1.803, 9.154, 1.574], [9.354, 4.015, 4.879], [6.9, 1.025, 9.127], [10.664, 4.838, 10.676], [8.749, 7.543, 6.504], [5.028, 2.643, 5.162], [9.207, 1.838, 3.45], [7.908, 8.868, 8.619], [4.914, 4.838, 1.944], [8.81, 3.755, 8.918], [6.123, 7.193, 9.879], [4.256, 0.987, 9.683], [10.125, 8.672, 1.077], [4.713, 7.952, 4.376], [8.02, 7.793, 2.428], [5.445, 7.299, 1.68], [10.374, 8.956, 7.984], [0.116, 4.432, 7.105], [3.868, 5.56, 10.407], [3.847, 2.685, 1.151], [7.707, 5.243, 6.782], [3.891, 10.6, 1.978], [1.391, 10.806, 7.587]], "Si": [[6.401, 8.258, 8.702], [2.28, 10.583, 2.133], [9.464, 8.479, 2.562], [3.551, 4.014, 2.114], [5.467, 0.052, 2.088], [0.655, 7.741, 4.63], [7.342, 6.758, 6.291], [3.429, 2.937, 5.088], [6.246, 2.125, 4.213], [8.912, 8.921, 7.323], [3.324, 8.055, 5.165], [8.719, 3.369, 3.511], [0.791, 8.638, 0.444], [0.323, 10.206, 8.618], [5.669, 0.159, 9.806]], "Ta": [[9.198, 4.042, 6.775], [8.929, 4.131, 0.185], [8.624, 1.77, 8.954], [1.739, 5.335, 10.519], [2.885, 1.849, 10.693], [1.605, 10.812, 5.587], [6.254, 7.886, 3.251], [5.494, 5.911, 0.365], [9.031, 0.361, 4.725], [1.83, 5.545, 6.756]]}}, "run_times": ["a learned potential's quench at 7 K/ps in LAMMPS, 4 melts to a run, 4 runs (397 to 404 atoms): 3,228 to 3,266 s each on 4 vCPUs (AMD EPYC).", "a learned potential's quench of 6 small cells in LAMMPS (80 atoms): 157 s on 4 vCPUs (AMD EPYC).", "r²SCAN relaxation, 6 runs (77 to 80 atoms): 28 to 156 s each on 16 vCPUs (AMD EPYC, Intel Xeon).", "r²SCAN single point, 6 runs (77 to 80 atoms): 6 to 24 s each on 16 vCPUs (AMD EPYC, Intel Xeon).", "HSE06 single point, 6 runs (77 to 80 atoms): 13 to 35 s each on 16 vCPUs (AMD EPYC, Intel Xeon)."]}